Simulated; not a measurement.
{"property": "wetting of a surface by a metal: the energies of its first pseudomorphic layers", "metal": "Pt", "substrate": "Ag(100)", "series": ["Whole layers on Ag(100), by the metal", "Whole layers of Pt, by the substrate"], "slab": "The slab was cut from the bulk crystal, and its lowest 2 atoms are held. Its cell has 9 atoms.", "method": "Plane-wave PAW DFT, with a dipole correction, a 17×17 k-mesh and 0.15 eV of Gaussian smearing, from which the energies are extrapolated to none. r²SCAN+rVV10 (cutoff 570 eV) chose the structures. PBEsol (420 eV), rev-vdW-DF2 (420 eV) and RPBE (420 eV) relaxed those again wherever they give a value, with no wider search. Each of these has its own lattice constant. In the DFT code each final energy had a search for lower electronic states with collinear spins, which doesn't try every magnetic order. There is no spin–orbit, zero-point or thermal term, and no vibrations were calculated. The free atom is in each method's lowest state, which needn't be the real atom's.", "search": "Each layer has one atom in the face's smallest cell. It was relaxed from each deep hollow of the best stack so far. Each method then relaxed the best again from a shifted start with no symmetry, while the other places may be saddles. The buried layer began as the first, with its atom and the substrate's top one swapped. The face's smallest cell allows nothing with a longer period, such as a slightly denser or looser layer, a dislocation, a ripple, or an alloy or antiferromagnetic order within a layer, any of which could lie lower. The clean face is unreconstructed too, which favours wetting where the real one reconstructs.", "definitions": "A layer's energy is the best stack's with it less the best without it, for each atom, over the unstrained bulk metal. If the first is negative, a whole layer is lower than large islands on this bare surface, so the metal wets it in equilibrium. If it's positive, this pseudomorphic layer alone doesn't wet.", "known_errors": "This method missed our own mark against measurements. In r²SCAN+rVV10 the first layer's sign gave the observed growth in 29 of 35 pairs, and wrongly said 'wets' in 1 and 'does not wet' in 5, while guessing that metals alone are wetted gets 29. Most of the latter misses are cobalt's. Real growth needn't be in equilibrium, and no nitride or carbide was among those pairs. On twelve of their own faces, metals' layers, which should be zero, were within 0.04 eV of it (about 1% of their cohesive energies). The smallest cell can hold a layer that isn't stable. Growing a stack layer by layer can miss a lower one. ", "doubts": ["Some of these results are doubtful; see the notes after them."], "layers'_energies_over_the_bulk_metal_eV": {"layer 1": {"r²SCAN+rVV10": 0.64, "PBEsol": 0.68, "rev-vdW-DF2": 0.64, "RPBE": 0.66}, "layer 2": {"r²SCAN+rVV10": 0.11, "PBEsol": 0.07, "rev-vdW-DF2": 0.1, "RPBE": 0.1}, "layer 3": {"r²SCAN+rVV10": -0.02, "PBEsol": -0.03, "rev-vdW-DF2": -0.02, "RPBE": -0.01}}, "agreement_on_the_sign": {"layer 1": "all 4 methods agree", "layer 2": "all 4 methods agree", "layer 3": "too close to tell, as a value is within 0.04 eV of zero"}, "first_layer's_change_of_the_surface_energy_J_per_m2": {"r²SCAN+rVV10": 1.22, "PBEsol": 1.32, "rev-vdW-DF2": 1.22, "RPBE": 1.19}, "first_layer's_binding_against_free_atoms_eV": {"r²SCAN+rVV10": 5.47, "PBEsol": 5.74, "rev-vdW-DF2": 5.26, "RPBE": 4.17}, "first_layer_buried_under_the_substrate's_top_layer_over_lying_on_it_eV": {"r²SCAN+rVV10": -0.59, "PBEsol": -0.58, "rev-vdW-DF2": -0.56, "RPBE": -0.56}, "free_atom's_unpaired_electrons": {"r²SCAN+rVV10": 2.0, "PBEsol": 2.0, "rev-vdW-DF2": 2.0, "RPBE": 2.0}, "bulk_metal_cohesive_energy_eV": {"r²SCAN+rVV10": 6.11, "PBEsol": 6.41, "rev-vdW-DF2": 5.9, "RPBE": 4.83}, "in_r²SCAN+rVV10": {"surface_cell_ang": [[2.883, 0.0], [0.0, 2.883]], "bulk_metal": "fcc, with a = 3.926 Å", "principal_strains_of_the_layers_percent": {"against its own fcc (100)": [3.9, 3.9]}, "clean_slab": {"work_function_eV": 4.29}, "with 1 layer": {"neighbours_beneath_from_the_first_layer_up": ["4 Ag at 2.80 Å, and straight above Ag at a depth of 3.95 Å"], "bader_charges_from_the_first_layer_up_e": [-0.21], "Hirshfeld_moments_from_the_first_layer_up_muB": [0.0], "top_layer's_d_band_centre_within_-10_to_8_eV_of_the_Fermi_level_eV": -1.51, "work_function_eV": 5.83, "atoms_ang": ["Ag 0.000 0.000 2.000", "Ag 1.441 1.441 4.038", "Ag 0.000 0.000 6.085", "Ag 1.441 1.441 8.132", "Ag 0.000 0.000 10.173", "Ag 1.441 1.441 12.214", "Ag 0.000 0.000 14.256", "Ag 1.441 1.441 16.292", "Ag 0.000 0.000 18.316", "Pt 1.441 1.441 20.242"]}, "with 2 layers": {"neighbours_beneath_from_the_first_layer_up": ["4 Ag at 2.84 Å, and straight above Ag at a depth of 4.00 Å", "4 Pt at 2.72 Å, and straight above Ag at a depth of 3.77 Å"], "bader_charges_from_the_first_layer_up_e": [-0.1, -0.04], "Hirshfeld_moments_from_the_first_layer_up_muB": [0.31, 0.4], "top_layer's_d_band_centre_within_-10_to_8_eV_of_the_Fermi_level_eV": -2.14, "work_function_eV": 5.83, "atoms_ang": ["Ag 0.000 0.000 2.000", "Ag 1.441 1.441 4.038", "Ag 0.000 0.000 6.088", "Ag 1.441 1.441 8.136", "Ag 0.000 0.000 10.181", "Ag 1.441 1.441 12.225", "Ag -0.001 -0.001 14.269", "Ag 1.441 1.441 16.308", "Ag -0.001 -0.001 18.338", "Pt 1.440 1.440 20.311", "Pt 2.882 2.882 22.113"]}, "with 3 layers": {"neighbours_beneath_from_the_first_layer_up": ["4 Ag at 2.84 Å, and straight above Ag at a depth of 4.00 Å", "4 Pt at 2.76 Å, and straight above Ag at a depth of 3.83 Å", "4 Pt at 2.71 Å, and straight above Pt at a depth of 3.65 Å"], "bader_charges_from_the_first_layer_up_e": [-0.16, 0.08, -0.06], "Hirshfeld_moments_from_the_first_layer_up_muB": [0.23, 0.35, 0.35], "top_layer's_d_band_centre_within_-10_to_8_eV_of_the_Fermi_level_eV": -2.17, "work_function_eV": 5.74, "atoms_ang": ["Ag 0.000 0.000 2.000", "Ag 1.441 1.441 4.038", "Ag 0.000 0.000 6.087", "Ag 1.441 1.441 8.134", "Ag 0.000 0.000 10.178", "Ag 1.441 1.441 12.221", "Ag -0.001 -0.001 14.265", "Ag 1.441 1.441 16.303", "Ag -0.001 -0.001 18.332", "Pt 1.440 1.440 20.308", "Pt 2.882 2.882 22.162", "Pt 4.323 4.323 23.954"]}, "with the buried layer": {"top_atoms_ang": ["Ag 0.000 0.000 14.246", "Ag 1.441 1.441 16.272", "Pt 0.000 0.000 18.224", "Ag 1.441 1.441 20.147"]}}, "notes_on_the_results": {"doubts": ["The program questioned the state or energy of the free atom in PBEsol (fractionally_occupied_shell) and the free atom in rev-vdW-DF2 (fractionally_occupied_shell)."]}, "run_times": ["r²SCAN+rVV10 relaxation of a bulk metal in the DFT code, 2 runs (1 atoms): 8 to 10 s each on 8 vCPUs (AMD EPYC).", "r²SCAN+rVV10 relaxation of a clean slab (9 atoms): 79 s on 16 vCPUs (AMD EPYC).", "r²SCAN+rVV10 relaxation of whole layers, with the search for lower states, in the DFT code, 4 runs (10 to 12 atoms): 151 to 402 s each on 8 vCPUs (AMD EPYC).", "r²SCAN+rVV10 relaxation of whole layers from a shifted start, with no symmetry, in the DFT code, 8 runs (10 to 12 atoms): 80 to 621 s each on 8 vCPUs (AMD EPYC).", "PBEsol relaxation of a bulk metal in the DFT code, 2 runs (1 atoms): 7 to 8 s each on 8 vCPUs (AMD EPYC).", "PBEsol relaxation of a clean slab (9 atoms): 8 s on 16 vCPUs (AMD EPYC).", "PBEsol relaxation of whole layers, with the search for lower states, in the DFT code, 4 runs (10 to 12 atoms): 64 to 144 s each on 8 vCPUs (AMD EPYC).", "PBEsol relaxation of whole layers from a shifted start, with no symmetry, in the DFT code, 4 runs (10 to 12 atoms): 41 to 92 s each on 8 vCPUs (AMD EPYC).", "rev-vdW-DF2 relaxation of a bulk metal in the DFT code, 2 runs (1 atoms): 6 to 9 s each on 8 vCPUs (AMD EPYC).", "rev-vdW-DF2 relaxation of a clean slab (9 atoms): 9 s on 16 vCPUs (AMD EPYC).", "rev-vdW-DF2 relaxation of whole layers, with the search for lower states, in the DFT code, 4 runs (10 to 12 atoms): 58 to 230 s each on 8 vCPUs (AMD EPYC).", "rev-vdW-DF2 relaxation of whole layers from a shifted start, with no symmetry, in the DFT code, 4 runs (10 to 12 atoms): 51 to 101 s each on 8 vCPUs (AMD EPYC).", "RPBE relaxation of a bulk metal in the DFT code, 2 runs (1 atoms): 8 s each on 8 vCPUs (AMD EPYC).", "RPBE relaxation of a clean slab (9 atoms): 9 s on 16 vCPUs (AMD EPYC).", "RPBE relaxation of whole layers, with the search for lower states, in the DFT code, 4 runs (10 to 12 atoms): 61 to 208 s each on 8 vCPUs (AMD EPYC).", "RPBE relaxation of whole layers from a shifted start, with no symmetry, in the DFT code, 4 runs (10 to 12 atoms): 58 to 335 s each on 8 vCPUs (AMD EPYC).", "r²SCAN+rVV10 single point of a clean slab, with the search for lower states, in the DFT code (9 atoms): 87 s on 16 vCPUs (AMD EPYC).", "r²SCAN+rVV10 states of a free atom in the DFT code (1 atoms): 323 s on 8 vCPUs (AMD EPYC).", "PBEsol single point of a clean slab, with the search for lower states, in the DFT code (9 atoms): 35 s on 16 vCPUs (AMD EPYC).", "PBEsol states of a free atom in the DFT code (1 atoms): 16 s on 8 vCPUs (AMD EPYC).", "rev-vdW-DF2 single point of a clean slab, with the search for lower states, in the DFT code (9 atoms): 39 s on 16 vCPUs (AMD EPYC).", "rev-vdW-DF2 states of a free atom in the DFT code (1 atoms): 41 s on 8 vCPUs (AMD EPYC).", "RPBE single point of a clean slab, with the search for lower states, in the DFT code (9 atoms): 39 s on 16 vCPUs (AMD EPYC).", "RPBE states of a free atom in the DFT code (1 atoms): 24 s on 8 vCPUs (AMD EPYC)."]}